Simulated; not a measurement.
{"formula": "Ra2Cu2NpSe5", "space_group": "C2/m", "property": "orbital make-up of the electronic states", "method": {"name": "r²SCAN+rVV10, with Löwdin's projections of the states", "program": "our DFT code", "known_error": "In our tests on 61 crystals, our DFT code and VASP agreed within 0.05 eV on a centre and 1 point on a share nine times in ten, but another choice of orbitals often changes a share by 10 to 60% of itself, and typically moves a centre by 0.1 eV, or by 0.3 for an early metal's d and 0.7 for a metal's p."}, "notes": ["Our DFT code projects the states on free atoms' orbitals, made orthogonal by Löwdin's method, and our own script averages over energy, so counts and shares are approximate.", "A shell's centre is the mean energy of the middle 80% of its filled states, over all its element's atoms, and its marks are the means around their 10% and 90% points. Its count includes its share of the bonds, so a formally empty shell has one too.", "Energies are from the valence-band top, and states are counted down to −12 eV, or −17 for Np 6d and Se 4p. A shell may have gaps between its marks, so its centre is a mean and needn't be a level. Weight in a distant band can pull a mark far out, and the centre too.", "In reality the 5f states of Np are much changed by spin–orbit coupling and by correlation, which are left out, so their figures are only a rough guide.", "The shares of the highest filled and the lowest empty state are means over any states that are degenerate with them. Those within 0.3 eV can differ, since a flatter band nearby can outweigh that state.", "The rest of the states lies in shells that aren't named, such as most elements' outer s, or in no orbital, as between the atoms. Most metals' empty p shells aren't projected on, so their neighbours' counts and shares take in part of that weight.", "The empty d shell of Ra is projected on for the shares, and not for the counts.", "The d shells of Ra and Np are wide enough to take in part of the neighbours' states, so their weight in the filled states can be too high.", "These states are calculated without spin–orbit coupling, which would split Se 4p.", "The remaining notes are on the crystal's structure and ground state.", "Nearly all the compounds of Ra from which the hull is built are copies of like elements' compounds, so a missing competing phase is likelier than usual.", "A partly filled 5f shell has several states in r²SCAN, and a calculation can end in one that is up to 0.1 eV per atom above the lowest, with another gap and another ranking of the magnetic orders.", "The ground state's moments on neptunium are the spins alone, without the orbital moments that spin–orbit coupling brings. The real moments on neptunium, and their order, may be quite different, or they may vanish.", "r²SCAN puts the filled 5f levels of neptunium too high and the empty ones too low, so the real gap may be much wider than r²SCAN's.", "r²SCAN+rVV10 can choose the wrong magnetic order, or give one to a crystal that really has none."], "caution": "The crystal's structure or ground state is in some doubt; see the notes after the results.", "values": {"filled_shells": {"Cu 3d": {"electrons_per_atom": 9.7, "centre_eV": -2.0, "lower_mark_eV": -3.4, "upper_mark_eV": -0.8}, "Np 6d": {"electrons_per_atom": 2.4, "centre_eV": null, "lower_mark_eV": null, "upper_mark_eV": -1.3}, "Np 5f": {"electrons_per_atom": 4.0, "centre_eV": -1.17, "lower_mark_eV": -2.3, "upper_mark_eV": -0.6}, "Se 4p": {"electrons_per_atom": 4.9, "centre_eV": -2.73, "lower_mark_eV": -4.4, "upper_mark_eV": -0.8}}, "shares_within_0.3_eV_of_the_valence_band_top_percent": {"Se 4p": 48, "Cu 3d": 35, "Np 5f": 7, "Ra 6d": 4, "Np 6d": 2, "the rest": 4}, "shares_within_0.3_eV_of_the_conduction_band_bottom_percent": {"Np 5f": 74, "Se 4p": 14, "Cu 3d": 5, "Np 6d": 2, "Ra 6d": 2, "the rest": 3}, "shares_of_the_highest_filled_state_percent": {"Se 4p": 55, "Cu 3d": 32, "Np 5f": 9, "Ra 6d": 2, "the rest": 2}, "shares_of_the_lowest_empty_state_percent": {"Np 5f": 80, "Se 4p": 12, "Ra 6d": 3, "Cu 3d": 2, "the rest": 3}}, "structure": {"cell": {"a": 14.372, "b": 4.259, "c": 9.731, "beta": 115.62}, "sites": [["Ra", "4i", 0.1775, 0, 0.7003], ["Cu", "4i", 0.4506, 0, 0.7097], ["Np", "2a", 0, 0, 0], ["Se", "2d", 0, 0.5, 0.5], ["Se", "4i", 0.1415, 0, 0.3083], ["Se", "4i", 0.3868, 0, 0.0608]], "relaxed_in": "r²SCAN+rVV10", "starting_structure": "a guess, made by putting other elements into another crystal's structure, with its cell estimated from like compounds, by learned potentials and a fit to DFT's volumes"}, "ground_state": {"method": "r²SCAN+rVV10", "program": "our DFT code", "energy_above_hull_meV_per_atom": 0, "magnetic_order": "antiferromagnetic"}, "notes_on_the_results": {"notes": ["Part of Np 6d lies far down, among the s bands, which pull its lower mark down to −13.1 eV, and can pull its centre too, which comes out at −4.37 eV, so neither is given as a value.", "The remaining notes are on the crystal's structure and ground state.", "The ground state's band edges weren't searched for again with spin–orbit coupling, so its gap with that may be too wide."]}, "run_times": {"this_property": ["Our DFT code, r²SCAN+rVV10 single point with density of states, 2 runs (20 atoms, 147 k-points, 784-point k-mesh for the density of states, spin-polarised): 12 to 18 min each on 32 vCPUs (AMD EPYC).", "Of these, the runs added for the analysis of the shells (methods run: r²SCAN+rVV10) used 6.3 vCPU-hours.", "Of these, the runs added for the analysis of the band edges (methods run: r²SCAN+rVV10) used 9.8 vCPU-hours.", "A calculation may also rest on runs that weren't added for it."]}}